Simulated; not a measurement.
{"formula": "RbCeSiS4", "space_group": "P2_1", "property": "Bader charges", "method": {"name": "r²SCAN+rVV10, with Bader's analysis of the density", "program": "our DFT code", "known_error": "In our tests on over 100 crystals, our DFT code's and VASP's mean charges of an element differed by 0.01 e in the median, and by about 0.3 e at most, in perchlorates, where our DFT code's match a calculation with all the electrons."}, "notes": ["A Bader charge is not an oxidation state: in a salt it's usually smaller, and in an alloy it also counts how the atoms share the space.", "Our own script averages the atoms' charges, and gives any maximum of the density on a bond between two like atoms of a non-metal or metalloid to those atoms.", "The remaining notes are on the crystal's structure and ground state.", "r²SCAN leaves the 4f electron of trivalent Ce at the Fermi level, which can make an insulator a metal. A partly filled 4f shell has several states in r²SCAN, and a calculation can end in one that is up to 0.1 eV per atom above the lowest.", "r²SCAN+rVV10 can choose the wrong magnetic order, or give one to a crystal that really has none."], "caution": "The crystal's structure or ground state is in some doubt; see the notes after the results.", "structure": {"cell": {"a": 6.518, "b": 6.662, "c": 8.924, "beta": 108.34}, "sites": [["Rb", "2a", 0.2238, 0, 0.433], ["Ce", "2a", 0.2658, 0.0201, 0.9484], ["Si", "2a", 0.2924, 0.4896, 0.1812], ["S", "2a", 0.1005, 0.4924, 0.3313], ["S", "2a", 0.0996, 0.4542, 0.9403], ["S", "2a", 0.4867, 0.7521, 0.2116], ["S", "2a", 0.4793, 0.7516, 0.7746]], "relaxed_in": "r²SCAN+rVV10", "starting_structure": "a guess, made by putting other elements into another crystal's structure, and relaxing or resizing it with learned potentials"}, "values": {"mean_charges_e": {"Rb": 0.85, "Ce": 1.92, "Si": 2.7, "S": -1.37}, "mean_basin_volumes_Å3": {"Rb": 28.2, "Ce": 20.2, "Si": 5.4, "S": 32.5}}, "ground_state": {"method": "r²SCAN+rVV10", "program": "our DFT code", "energy_above_hull_meV_per_atom": 0, "magnetic_order": "ferromagnetic", "kind_of_order_is_decided_in_this_method": false}, "notes_on_the_results": {"notes": ["The remaining notes are on the crystal's structure and ground state.", "The magnetic order is undecided, since the lowest states are too close to rank with confidence.", "Beside the open 4f shell of trivalent Ce, the gap in r²SCAN+rVV10 usually opens at the 4f levels, and one of this size was typically a third of HSE06's in our tests."]}, "run_times": {"this_property": ["Our DFT code, r²SCAN+rVV10 single point with Bader charges (14 atoms, 120 k-points, spin-polarised): 2.3 min on 16 vCPUs (AMD EPYC)."]}}